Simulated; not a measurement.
{"formula": "La5As2O10Br", "space_group": "C2/m", "property": "orbital make-up of the electronic states", "method": {"name": "r²SCAN, with Löwdin's projections of the states", "program": "our DFT code", "known_error": "In our tests on 61 crystals, our DFT code and VASP agreed within 0.05 eV on a centre and 1 point on a share nine times in ten, but another choice of orbitals often changes a share by 10 to 60% of itself, and typically moves a centre by 0.1 eV, or by 0.3 for an early metal's d and 0.7 for a metal's p."}, "notes": ["Our DFT code projects the states on free atoms' orbitals, made orthogonal by Löwdin's method, and our own script averages over energy, so counts and shares are approximate.", "A shell's centre is the mean energy of the middle 80% of its filled states, over all its element's atoms, and its marks are the means around their 10% and 90% points. Its count includes its share of the bonds, so a formally empty shell has one too.", "What a shell has below the lowest energy that is counted, as in the 2s bands of N, O and F, is left out, so its count can be short.", "Energies are from the valence-band top, and states are counted down to −12 eV, or −17 for As 4s. A shell may have gaps between its marks, so its centre is a mean and needn't be a level. Weight in a distant band can pull a mark far out, and the centre too.", "The shares of the highest filled and the lowest empty state are means over any states that are degenerate with them. Those within 0.3 eV can differ, since a flatter band nearby can outweigh that state.", "The rest of the states lies in shells that aren't named, such as most elements' outer s, or in no orbital, as between the atoms. Most metals' empty p shells aren't projected on, so their neighbours' counts and shares take in part of that weight.", "The d shell of La is wide enough to take in part of the neighbours' states, so its weight in the filled states can be too high.", "The f shell of La is empty in the free atom, so its count is mixed in from other states, and its weight in the filled states depends much on the projection.", "r²SCAN puts the empty f levels of La too low, so their share of the lowest empty states can be too high.", "These states are calculated without spin–orbit coupling, which would split Br 4p.", "The remaining notes are on the crystal's structure and ground state.", "The gap in r²SCAN is typically 20 to 30% too narrow, by our tests."], "values": {"filled_shells": {"La 5d": {"electrons_per_atom": 1.1, "centre_eV": -2.54, "lower_mark_eV": -4.5, "upper_mark_eV": -1.4}, "La 4f": {"electrons_per_atom": 0.2, "centre_eV": -1.65, "lower_mark_eV": -3.3, "upper_mark_eV": -0.7}, "As 4s": {"electrons_per_atom": 1.3, "centre_eV": -6.84, "lower_mark_eV": -9.5, "upper_mark_eV": -0.2}, "As 4p": {"electrons_per_atom": 1.8, "centre_eV": -3.71, "lower_mark_eV": -5.0, "upper_mark_eV": -0.2}, "O 2p": {"electrons_per_atom": 4.8, "centre_eV": -2.27, "lower_mark_eV": -4.7, "upper_mark_eV": -0.9}, "Br 4p": {"electrons_per_atom": 5.4, "centre_eV": -2.02, "lower_mark_eV": -3.1, "upper_mark_eV": -0.9}}, "shares_within_0.3_eV_of_the_valence_band_top_percent": {"O 2p": 47, "As 4p": 17, "As 4s": 15, "Br 4p": 12, "La 5d": 4, "La 4f": 1, "the rest": 4}, "shares_within_0.3_eV_of_the_conduction_band_bottom_percent": {"La 5d": 56, "La 4f": 20, "O 2p": 8, "As 4p": 8, "As 4s": 2, "the rest": 6}, "shares_of_the_highest_filled_state_percent": {"O 2p": 49, "As 4p": 16, "As 4s": 16, "Br 4p": 12, "La 5d": 3, "La 4f": 2, "the rest": 3}, "shares_of_the_lowest_empty_state_percent": {"La 5d": 63, "La 4f": 14, "O 2p": 8, "As 4p": 6, "As 4s": 3, "the rest": 5}}, "structure": {"cell": {"a": 12.78, "b": 5.786, "c": 9.343, "beta": 117.5}, "sites": [["La", "2a", 0, 0, 0], ["La", "4i", 0.25, 0, 0.8683], ["La", "4i", 0.4971, 0, 0.7072], ["As", "4i", 0.2187, 0, 0.3849], ["O", "4i", 0.3557, 0, 0.3829], ["O", "8j", 0.1197, 0.2548, 0.9166], ["O", "8j", 0.1435, 0.2313, 0.2471], ["Br", "2c", 0, 0, 0.5]], "relaxed_in": "r²SCAN", "starting_structure": "a guess, made by putting other elements into another crystal's structure, and relaxing or resizing it with learned potentials"}, "ground_state": {"method": "r²SCAN", "program": "our DFT code", "energy_above_hull_meV_per_atom": 0, "magnetic_order": "none"}, "run_times": {"this_property": ["Our DFT code, r²SCAN single point with density of states (18 atoms, 5×5×5 k-mesh, 12×12×12 k-mesh for the density of states): 2.7 min on 16 vCPUs (Intel Xeon)."]}}